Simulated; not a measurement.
{"series": "Pairs of Fe on a site of Ga with a defect between the sites in wurtzite GaN, at the charge -1", "what_changes": "the partner", "about": "These values are gathered from the members' own records, and the series may have further members that aren't given here. A pair of members is compared in the methods that have both. The methods disagree on it if two put it in opposite orders, each by more than any stated margin, and it's otherwise too close to tell if one is within that margin. Signs are counted likewise. A percentage is null where the mean size is within the margin. Agreement between methods doesn't show that they're right.", "quantities": [{"quantity": "the relaxation volume with the Fermi level tied to the valence band's edge, in Å³", "methods_and_checks": ["Plane-wave PAW DFT, from supercells' stresses, with each method on its own lattice. Against measurements, and as a share of their mean size, HSE06 missed the volumes of 12 dopants in Si, Ge, GaAs and diamond by 20% on average, the pressure shifts of 16 levels in Si, Ge, GaAs and InP by 19%, and the traceless dipoles of 6 defects in Si and diamond by 26%, with every clear sign right. Most of those levels' shifts are largely the band's own. No other host was checked, and so no oxide or nitride."], "members": [{"member": "an interstitial F", "HSE06": 9.4, "DD-r²SCAN": 9.3, "r²SCAN": 9.2}, {"member": "an interstitial N", "HSE06": 10.3, "DD-r²SCAN": 10.4, "r²SCAN": 10.0}], "agreement": {"margin": 0.7, "all methods": {"on_each_member's_sign": {"agree": 2, "disagree": 0}, "on_each_pair's_order": {"agree": 1, "disagree": 0}}, "DD-r²SCAN against HSE06": {"on_each_member's_sign": {"agree": 2, "disagree": 0}, "on_each_pair's_order": {"agree": 1, "disagree": 0}, "mean_difference": 0.0, "mean_absolute_difference_as_percent_of_the_mean_size": 1.0, "mean_absolute_difference_in_changes_between_members_as_percent_of_their_mean_size": 22.2}, "r²SCAN against HSE06": {"on_each_member's_sign": {"agree": 2, "disagree": 0}, "on_each_pair's_order": {"agree": 1, "disagree": 0}, "mean_difference": -0.25, "mean_absolute_difference_as_percent_of_the_mean_size": 2.5, "mean_absolute_difference_in_changes_between_members_as_percent_of_their_mean_size": 11.1}}}]}